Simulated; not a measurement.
{"formula": "RaAg2SnS4", "space_group": "I222", "property": "Bader charges", "method": {"name": "r²SCAN+rVV10, with Bader's analysis of the density", "program": "our DFT code", "known_error": "In our tests on over 100 crystals, our DFT code's and VASP's mean charges of an element differed by 0.01 e in the median, and by about 0.3 e at most, in perchlorates, where our DFT code's match a calculation with all the electrons."}, "notes": ["A Bader charge is not an oxidation state: in a salt it's usually smaller, and in an alloy it also counts how the atoms share the space.", "Our own script averages the atoms' charges, and gives any maximum of the density on a bond between two like atoms of a non-metal or metalloid to those atoms.", "The values leave out spin–orbit coupling.", "The remaining notes are on the crystal's structure and ground state.", "Nearly all the compounds of Ra from which the hull is built are copies of like elements' compounds, so a missing competing phase is likelier than usual.", "r²SCAN+rVV10 puts Cu's and Ag's filled d levels too high, so such a compound's gap is typically 0.6 to 1.1 eV too narrow, and can close."], "structure": {"cell": {"a": 6.823, "b": 7.263, "c": 8.29}, "sites": [["Ag", "4i", 0, 0, 0.3155], ["Ra", "2b", 0.5, 0, 0], ["Sn", "2d", 0, 0.5, 0], ["S", "8k", 0.2029, 0.309, 0.168]], "relaxed_in": "r²SCAN+rVV10", "starting_structure": "a guess, made by putting other elements into another crystal's structure, with its cell estimated from like compounds, by learned potentials and a fit to DFT's volumes"}, "values": {"mean_charges_e": {"Ag": 0.37, "Ra": 1.57, "Sn": 1.59, "S": -0.97}, "mean_basin_volumes_Å3": {"Ag": 22.1, "Ra": 30.1, "Sn": 17.4, "S": 28.4}}, "ground_state": {"method": "r²SCAN+rVV10", "program": "our DFT code", "energy_above_hull_meV_per_atom": 0, "magnetic_order": "none"}, "run_times": {"this_property": ["Our DFT code, r²SCAN+rVV10 single point with Bader charges (8 atoms, 192 k-points): 53 s on 4 vCPUs (Intel Xeon)."]}}